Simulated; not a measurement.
{"formula": "MnPd2Pt5", "space_group": "I4/mmm", "property": "plasma frequency and Fermi velocity", "method": {"name": "r²SCAN", "program": "The DFT code and BoltzTraP2 26.3.1", "known_error": "In our tests on 28 metals, its plasma frequencies missed the measured ones by 13% in the median and were mostly too high, most of all in the magnets Fe and FeSn, at 1.7 and 2.6 times the measured."}, "notes": ["BoltzTraP2 interpolated the bands from 7560 irreducible k-points. The sums over the Fermi surface are at 300 K, without spin–orbit coupling. The plasma frequency is Drude's, unscreened. All electrons are taken to have one mean free path λ, which isn't calculated. Correlations that make electrons heavier are left out.", "These are the figures of the magnetic order that is given, and can change much with that order.", "The remaining notes are on the crystal's structure and ground state.", "r²SCAN can give a metal moments that are too large, or that the real one lacks, and can choose the wrong order."], "structure": {"cell": {"a": 3.904, "c": 15.776}, "sites": [["Mn", "2a", 0, 0, 0], ["Pd", "4e", 0, 0, 0.2533], ["Pt", "2b", 0, 0, 0.5], ["Pt", "8g", 0, 0.5, 0.1224]], "relaxed_in": "r²SCAN", "starting_structure": "a guess, made by putting other elements into another crystal's structure, and relaxing or resizing it with learned potentials"}, "values": {"plasma_frequency_eV": 5.37, "rms_fermi_velocity_1e5_m_per_s": 4.22, "resistivity_times_mean_free_path_1e-16_ohm_m2": 8.68, "lowest_plasma_frequency_eV": 4.37, "highest_plasma_frequency_eV": 5.81, "resistivity_times_mean_free_path_along_best_axis_1e-16_ohm_m2": 7.58, "resistivity_times_mean_free_path_along_worst_axis_1e-16_ohm_m2": 12.2, "spin_polarisation_of_current_percent": 15}, "ground_state": {"method": "r²SCAN", "program": "dft", "energy_above_hull_meV_per_atom": 0, "magnetic_order": "ferromagnetic"}, "notes_on_the_results": {"notes": ["The plasma frequency is 5.81 eV in the ab plane and 4.37 along c, with a root mean square of 5.37.", "The resistivity times λ is 7.58 × 10⁻¹⁶ Ω m² in the ab plane and 12.2 along c, with a harmonic mean of 8.68.", "The mean plasma frequency is 4.08 eV for the majority spin and 3.50 eV for the minority spin, which add in squares. In these sums the two spins have 0.55 and 0.38 states per eV and atom, with root-mean-square velocities of 4.16 and 4.30 × 10⁵ m/s. With one relaxation time, the current's spin polarisation is 15%, in favour of the majority spin."]}, "run_times": {"this_property": ["r²SCAN single point with band energies, 33 runs (8 atoms, 800 k-points, spin-polarised): from 13 s (bands at 65 k-points) to 31 s (bands at 387 k-points) on 16 vCPUs (AMD EPYC), summing to 12 min.", "BoltzTraP2, band interpolation and Boltzmann transport, 5 runs (8 atoms, 19 bands): from 12 s (65 irreducible k-points) to 85 s (2,669 irreducible k-points) on 4 vCPUs (AMD EPYC), summing to 2.8 min.", "BoltzTraP2, band interpolation and Boltzmann transport (8 atoms, 18 bands, 7,560 irreducible k-points): 6.2 min on 32 vCPUs (AMD EPYC).", "Together these used 6.8 vCPU-hours."]}}